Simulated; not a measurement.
{"formula": "LaBeGe2", "space_group": "Cmcm", "property": "orbital make-up of the electronic states", "method": {"name": "r²SCAN, with Löwdin's projections of the states", "program": "our DFT code", "known_error": "In our tests on 61 crystals, our DFT code and VASP agreed within 0.05 eV on a centre and 1 point on a share nine times in ten, but another choice of orbitals often changes a share by 10 to 60% of itself, and typically moves a centre by 0.1 eV, or by 0.3 for an early metal's d and 0.7 for a metal's p."}, "notes": ["Our DFT code projects the states on free atoms' orbitals, made orthogonal by Löwdin's method, and our own script averages over energy, so counts and shares are approximate.", "A shell's centre is the mean energy of the middle 80% of its filled states, over all its element's atoms, and its marks are the means around their 10% and 90% points. Its count includes its share of the bonds, so a formally empty shell has one too.", "Energies are from the Fermi level, and states are counted down to −12 eV, or −17 for La 5d, Ge 4s and Ge 4p. A shell may have gaps between its marks, so its centre is a mean and needn't be a level. Weight in a distant band can pull a mark far out, and the centre too.", "Densities of states are of both spins, and are converged to about 5%, except beside narrow peaks and in dips. Those at the Fermi level are averaged over about 0.1 eV, so beside a steep edge they take in its tail.", "The rest of the states lies in shells that aren't named, such as most elements' outer s, or in no orbital, as between the atoms. Most metals' empty p shells aren't projected on, so their neighbours' counts and shares take in part of that weight.", "The d shell of La is wide enough to take in part of the neighbours' states, so its weight in the filled states and at the Fermi level can be too high.", "The f shell of La is empty in the free atom, so its count is mixed in from other states, and its weight in the filled states and at the Fermi level depends much on the projection."], "structure": {"cell": {"a": 4.417, "b": 16.361, "c": 4.3}, "sites": [["La", "4c", 0, 0.1066, 0.25], ["Be", "4c", 0, 0.3187, 0.25], ["Ge", "4c", 0, 0.4598, 0.25], ["Ge", "4c", 0, 0.7503, 0.25]], "relaxed_in": "r²SCAN", "starting_structure": "a guess, made by putting other elements into another crystal's structure, and relaxing or resizing it with learned potentials"}, "values": {"filled_shells": {"La 5d": {"electrons_per_atom": 2.1, "centre_eV": -3.13, "lower_mark_eV": -8.8, "upper_mark_eV": -0.7}, "La 4f": {"electrons_per_atom": 0.2, "centre_eV": -1.72, "lower_mark_eV": -5.4, "upper_mark_eV": -0.2}, "Ge 4s": {"electrons_per_atom": 1.2, "centre_eV": -8.91, "lower_mark_eV": -11.0, "upper_mark_eV": -3.6}, "Ge 4p": {"electrons_per_atom": 2.6, "centre_eV": -3.3, "lower_mark_eV": -7.0, "upper_mark_eV": -1.1}}, "states_at_the_fermi_level_per_eV_per_atom": 0.31, "mean_states_per_eV_per_atom_in_ranges_from_the_fermi_level": {"−1.5 to 0 eV": 0.26, "−0.3 to 0 eV": 0.29, "0 to 0.3 eV": 0.35, "0 to 1.5 eV": 0.54}, "shares_at_the_fermi_level_percent": {"Ge 4p": 32, "La 5d": 31, "La 4f": 10, "Ge 4s": 9, "the rest": 18}, "states_at_the_fermi_level_per_eV_per_atom_of_its_element": {"La 5d": 0.39, "La 4f": 0.12, "Ge 4s": 0.059, "Ge 4p": 0.2}}, "ground_state": {"method": "r²SCAN", "program": "our DFT code", "energy_above_hull_meV_per_atom": 18, "magnetic_order": "none"}, "notes_on_the_results": {"notes": ["Within 1.5 eV of the Fermi level the density of states, per eV and atom and averaged over about 0.1 eV, is highest (0.79) at the upper end of that range. Within 1.5 eV of the Fermi level it is lowest (0.21) at −1.20 eV."]}, "run_times": {"this_property": ["Our DFT code, r²SCAN single point with density of states (8 atoms, 8×8×8 k-mesh, 3,840-point k-mesh for the density of states): 38 s on 16 vCPUs (Intel Xeon)."]}}